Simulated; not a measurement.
{"reaction": "AlF3 + Si2H6 → Al(SiH3)F2 + SiH3F", "what": "Silylation in the gas: F on Al changes places with SiH3 on the Si of Si2H6.", "about": "One reaction of two uncharged molecules in the gas. The first is a precursor for atomic layer or chemical vapour deposition, a fragment of one or the product of its earlier exchanges, and the other a co-reactant, etchant, by-product or radical that it may meet. Such reactions run where doses overlap, and are only analogues of those on a surface. The reaction was listed by rule, so the same pair may react faster in another way, and its molecules may never have been made. Each is taken as a monomer, though some, such as BH3 and many of Al's, dimerise. Formulas show which atoms are joined, and no multiple bonds.", "method": {"program": "PySCF 2.15.1, in Gaussian basis sets with density fitting. Elements beyond Kr have scalar-relativistic core potentials, and lighter ones no relativity.", "search": "The learned potential OrbMol-v2 searched each molecule's shapes, conformers and spins. It sought the path from random guesses with the bonds half made, and by drawing the free molecules together, and followed each saddle down on both sides. Isomers of one complex are taken to interconvert freely.", "structures": "The lowest few forms of each molecule and the lowest path's saddles were relaxed in ωB97X-D3(BJ), in def2-TZVP with def2-SVP on C and H. So were that path's intermediates, and the reactants' complex and the deepest one where the potential binds them by over 34 kJ/mol, in one whole spin. That functional also gave the harmonic vibrations (by finite differences), the dipoles, the Mayer bond orders and the Hirshfeld charges, whose free atoms are spherical, spin-restricted Hartree–Fock ones.", "energies": "Single points on those structures in def2-TZVPD, with no counterpoise correction. ωB97M-V is the main method, and each molecule has the spin that is lowest in it. Open shells are unrestricted, and so is a singlet saddle, pair's complex or molecule with a partly filled d shell, where ωB97X-D3(BJ) finds that lower. Those states were tested for stability only in that functional, from which the others start. The d⁰ molecules of Cr, Ru and Os were tested too, unless a doubt says otherwise, but are taken as open shells only where all four functionals prefer that by 8 kJ/mol or more, since exact exchange favours it. Other singlet molecules are restricted and untested. r²SCAN has no exact exchange, and usually puts barriers too low. Spin–orbit coupling is left out, but for the levels of free O, OH and halogen atoms, which are from separate first-order PBE0 runs in our DFT code.", "CCSD(T)": "On restricted Hartree–Fock orbitals with a frozen core, in def2-TZVPP, plus MP2's change on going to def2-QZVPP. It isn't extrapolated to a complete basis. Transition metals' outer s and p shells, and the d shells of Ga to Br and In to I, are correlated in these valence bases with no counterpoise correction, which overbinds their saddles and complexes (by up to 26 kJ/mol, or 39%, in a few tests in MP2).", "thermal_terms": "Ideal gases at 1 bar, of rigid rotors with unscaled harmonic vibrations, each in one conformer. The entropy of modes under about 100 cm⁻¹ is damped by Grimme's formula. All the methods share these terms.", "rates": "Transition-state theory from the free reactants over each saddle, with Eckart's tunnelling. That is in series with their meeting, as hard spheres 5 Å across, and with the products' parting, by detailed balance with such a meeting (or for a single product, with its falling apart at kT/h). They're forward rates, in the limit of high pressure, with any complex in a steady state. An error of 10 kJ/mol changes one eightfold at 300 °C. The shared entropies' error can be tenfold too, and isn't in the spread."}, "known_errors": ["Against measurements on small molecules, ωB97M-V missed three of our five marks. Its reaction enthalpies are off by 7 kJ/mol on average (8%) in 27 cases with no transition metal, which passed, and by 20 (24%) in 14 with one, which missed. Its 16 rates of abstraction are off threefold on average, which passed. Its 12 other rates are off twentyfold, and their changes between like cases by 106%, which missed. The worst are its only two of transition metals: Ti(NMe2)4 with NH3 is ten million times too slow, for no known reason, and Fe(CO)4 with H2, which changes spin, 20,000 times too fast. Its 20 activation energies are off by 7 kJ/mol (42%), which missed. In that order CCSD(T), which lacks that Ti case, is off by 6%, 16%, elevenfold, eightfold and 21%. Four more cases have no calculated rate. Nearly all the rates are of silanes and germanes, and none is of Mo, W, Ru, Rh or Ir, nor of an exchange between centres, a silylation, an addition to an oxo or a transfer of O.", "In 47 random cases with a rate, most of them small, a separate search from other random starts gave one over ten times higher in 1 (2%), by 300,000 times, and over ten times lower in 2.", "DFT refines only the potential's lowest saddle for a stage, unless that fails. "], "molecules": {"AlF3": {"spin": "singlet", "reacting_bonds": ["Al–F 1.64 Å, order 1.15"], "charges_e": ["Al +0.86"], "dipole_D": 0.0, "symmetry_number": 6}, "Si2H6": {"spin": "singlet", "reacting_bonds": ["Si–Si 2.33 Å, order 0.95"], "charges_e": ["Si +0.20"], "dipole_D": 0.0, "symmetry_number": 6}, "Al(SiH3)F2": {"spin": "singlet", "reacting_bonds": ["Al–Si 2.42 Å, order 0.97"], "charges_e": ["Al +0.62"], "dipole_D": 1.78, "symmetry_number": 2}, "SiH3F": {"spin": "singlet", "reacting_bonds": ["Si–F 1.61 Å, order 1.06"], "charges_e": ["Si +0.43"], "dipole_D": 1.32, "symmetry_number": 3}}, "reaction_enthalpy_at_298_K_kJ_mol": {"ωB97M-V": 34.6, "PW6B95-D3(BJ)": 34.4, "PBE0-D3(BJ)": 36.8, "r²SCAN-D4": 40.6, "CCSD(T)": 39.3, "range": "6.2 kJ/mol, 17% of their mean size", "signs": "agree"}, "of_which_zero_point_kJ_mol": 1.1, "reaction_entropy_at_298_K_J_mol_K": 20.9, "ωB97M-V_reaction_free_energy_at_1_bar_kJ_mol": {"100 °C": 27.2, "200 °C": 25.8, "300 °C": 24.5, "400 °C": 23.3}, "paths": [{"whole_spin": "singlet", "tries": 240, "path": "The lowest found. A lower one may exist.", "stages": [{"saddle_between": "the reactants' complex and the products' complex, by descents in DFT", "imaginary_mode_cm-1": "318i", "enthalpy_over_the_free_reactants_at_298_K_kJ_mol": {"ωB97M-V": 70.9, "PW6B95-D3(BJ)": 62.5, "PBE0-D3(BJ)": 62.8, "r²SCAN-D4": 60.6, "CCSD(T)": 84.9, "range": "24.3 kJ/mol, 36% of their mean size", "signs": "agree"}, "of_which_zero_point_kJ_mol": 7.4, "entropy_at_298_K_J_mol_K": -153.4, "parting": ["Al–F 1.78 Å, order 0.62", "Si–Si 2.71 Å, order 0.55"], "forming": ["Al–Si 2.48 Å, order 0.55", "Si–F 1.84 Å, order 0.54"], "other_bonds_between_the_two": ["Al–Si 2.79 Å, order 0.20"], "charge_on_the_first_reactants_atoms_e": -0.18, "structure_Å": "Al 0.00 0.00 0.00; F 0.63 0.29 1.50; F 0.78 -1.46 -0.67; F -0.02 1.17 -1.16; Si -0.69 -2.54 -0.95; H -1.94 -3.10 -0.37; H 0.25 -3.68 -0.80; H -0.97 -2.11 -2.33; Si -2.31 -0.82 0.39; H -2.37 0.62 0.83; H -2.59 -1.66 1.57; H -3.29 -1.00 -0.70"}], "lowest_complexes_found": [{"what": "the reactants' complex", "enthalpy_over_the_free_reactants_at_298_K_kJ_mol": {"ωB97M-V": -39.2, "PW6B95-D3(BJ)": -44.3, "PBE0-D3(BJ)": -40.6, "r²SCAN-D4": -43.3, "range": "5.1 kJ/mol, 12% of their mean size", "signs": "agree"}, "entropy_at_298_K_J_mol_K": -133.6, "parting": ["Al–F 1.66 Å, order 1.06", "Si–Si 2.33 Å, order 0.93"], "forming": ["Al–Si 2.93 Å, order 0.17", "Si–F 3.08 Å, order 0.03"], "other_bonds_between_the_two": ["Al–H 1.84 Å, order 0.27"], "charge_on_the_first_reactants_atoms_e": -0.21}]}], "rates": {"°C": [100, 200, 300, 400], "log10_rate_constant_cm3_per_molecule_and_s": {"ωB97M-V": [-24.4, -22.1, -20.6, -19.6], "PW6B95-D3(BJ)": [-23.2, -21.2, -19.9, -18.9], "PBE0-D3(BJ)": [-23.2, -21.2, -19.9, -18.9], "r²SCAN-D4": [-22.9, -21.0, -19.7, -18.8], "CCSD(T)": [-26.3, -23.7, -21.9, -20.6], "range": [3.4, 2.7, 2.2, 1.8]}, "ωB97M-V_log10_chance_per_collision": [-14.9, -12.7, -11.3, -10.2], "ωB97M-V_limited_at_300_°C_by": "a saddle", "ωB97M-V_tunnelling_factor_at_the_highest_saddle": [1.1, 1.0, 1.0, 1.0]}, "run_times": ["search over shapes, conformers and spins, with the learned potential OrbMol-v2, 4 runs (4 to 8 atoms): 13 to 20 s each on 4 vCPUs (AMD EPYC, Intel Xeon).", "ωB97X-D3(BJ) relaxations and vibrations, and single points in four functionals, in PySCF, 3 runs (4 to 8 atoms): 30 to 60 s each on 4 vCPUs (AMD EPYC).", "ωB97X-D3(BJ) relaxations and vibrations, and single points in four functionals, in PySCF (7 atoms): 81 s on 8 vCPUs (AMD EPYC).", "search for a reaction's path, with the learned potential OrbMol-v2, 2 runs (12 atoms): 291 to 616 s each on 16 vCPUs (AMD EPYC, Intel Xeon).", "ωB97X-D3(BJ) saddle search and vibrations, and single points in four functionals, in PySCF (12 atoms): 1,046 s on 8 vCPUs (AMD EPYC).", "ωB97X-D3(BJ) relaxation of a complex, its vibrations, and single points in four functionals, in PySCF (12 atoms): 315 s on 8 vCPUs (AMD EPYC).", "CCSD(T) in a triple-zeta basis, and MP2 in that and a quadruple-zeta one, in PySCF (12 atoms): 664 s on 16 vCPUs (Intel Xeon).", "CCSD(T) in a triple-zeta basis, and MP2 in that and a quadruple-zeta one, in PySCF, 3 runs (4 to 8 atoms): 18 to 59 s each on 4 vCPUs (AMD EPYC).", "CCSD(T) in a triple-zeta basis, and MP2 in that and a quadruple-zeta one, in PySCF (7 atoms): 101 s on 8 vCPUs (AMD EPYC)."]}